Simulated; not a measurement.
{"property": "segregation of a dopant, solute or vacancy to a planar fault", "host": "SiC", "host_structure": "4H", "fault": "triple Shockley stacking fault (5,3) on (0 0 0 1)", "guest": "P on a site of C, at a charge of +1", "series": ["Guests on sites of C at the triple Shockley stacking fault (5,3) on (0 0 0 1) in 4H-SiC"], "definition": "A segregation energy is that of the cell with the guest at a site, less that with it at the reference, 13.5 Å from the fault's middle. A negative one means that the fault binds the guest. The fault's numbers are Zhdanov's, counted towards the Si face. The cell has a uniform background of opposite charge, and no free carriers. The record is for this charge alone, which needn't be the stable one. The fault is polar: in r²SCAN an electron's potential energy steps by −0.251 eV across it, as the height rises towards the cation face. So a positive guest lies 0.251 eV higher anywhere above the fault, until free carriers screen the step. Its energies are shifted to count from the crystal on the other side, with the repeated cell's own field taken out. Every method takes r²SCAN's step, so they agree more than they otherwise would. The perfect crystal has two unlike sites, and the reference is the lower, which is cubic. Far from the fault the hexagonal one lies 0.012 eV higher in r²SCAN, and that much of such a site's energy isn't the fault's doing.", "method": "r²SCAN in VASP 6.6.1, with plane waves and PAW, in a fixed periodic cell of 288 sites, in which the faults lie 30 Å apart and the guest 10.7 Å from its images. The learned potential PET-MAD, which knows no charge, relaxed 24 starts, with the guest or its neighbours pushed off each site. r²SCAN relaxed every atom, from each ideal site, shaken and without symmetry. It took the PAW files C, Si and P, and our own optimiser moved the atoms. Any Bader charges are critic2's, on VASP's grid, and any moments are within the PAW spheres. The plane waves had a cutoff of 500 eV, with Gaussian smearing of 0.01 eV, and energies are taken to zero width. The k-mesh was 2×2×1, shifted off Γ. Each final structure was run with and without spin, unless it had closed shells and a gap of over 0.4 eV, and the lower state kept. HSE06 and PBEsol repeated the main sites as single points on r²SCAN's structures, at 500 and 500 eV. The structures were scaled by 1.001 for PBEsol, which brings the pure host to that functional's own volume. HSE06 began from r²SCAN's spin, at the one k-point (¼, ¼, ¼) and with a coarser grid for the orbitals, and its energies add r²SCAN's change from those to its own mesh and grid. There is no spin–orbit coupling, and no vibration or temperature. Neighbours are listed out to 2.30 Å, or to 1.22 times the nearest one's distance if that is more. The clean fault's and the perfect crystal's values are from smaller cells, with their own meshes and cutoffs. VASP's warning BRMIX is harmless where it comes from starting a charged cell with neutral atoms' densities.", "known_errors": "No segregation energy has been checked against a measurement. Wider or longer cells moved ten guests' energies by 0.003 eV (3%) on average, and at most by 0.019. A search with about three times the starts, and harder shakes, changed one of 32 cases drawn at random by over 0.01 eV: an interstitial H, by 0.08. None of those guests had a lone pair. Any checks and tests that are quoted were made in another program, our DFT code, on like cells. On 33 cases in semiconductors, the two programs' segregation energies differed on average by 0.005 eV (2%) in r²SCAN and 0.004 (2%) in HSE06, and at most by 0.04 of 1.5 eV.", "segregation_energy_on_the_site_nearest_the_fault's_middle_eV": {"r2SCAN": 0.224, "HSE06": 0.228, "PBEsol": 0.224}, "agreement": "The methods agree on the sign. They span 0.004, or 2% of their mean size.", "lowest_site_near_the_fault": {"height_ang": -4.09, "segregation_energy_eV": {"r2SCAN": 0.101, "HSE06": 0.1, "PBEsol": 0.107}}, "sites": [{"height_ang": 0.94, "segregation_energy_eV": {"r2SCAN": 0.224, "HSE06": 0.228, "PBEsol": 0.224}, "r2SCAN": {"without_the_guest": {"stacking": "cubic", "neighbours_ang": "4 Si at 1.885"}, "neighbours_ang": "4 Si at 2.143", "move_off_the_site_ang": 0.02, "bader_charge_e": -2.1, "gap_on_a_mesh_that_misses_the_band_edges_eV": 2.0}}, {"height_ang": -1.58, "segregation_energy_eV": {"r2SCAN": 0.165, "HSE06": 0.166, "PBEsol": 0.17}, "r2SCAN": {"without_the_guest": {"stacking": "cubic", "neighbours_ang": "3 Si at 1.883, 1 Si at 1.888"}, "neighbours_ang": "3 Si at 2.139, 1 Si at 2.147", "move_off_the_site_ang": 0.01, "bader_charge_e": -2.0, "gap_on_a_mesh_that_misses_the_band_edges_eV": 1.92}}, {"height_ang": 3.46, "segregation_energy_eV": {"r2SCAN": 0.207}, "r2SCAN": {"without_the_guest": {"stacking": "hexagonal", "neighbours_ang": "3 Si at 1.883, 1 Si at 1.893"}, "neighbours_ang": "3 Si at 2.140, 1 Si at 2.157", "move_off_the_site_ang": 0.0, "bader_charge_e": -2.0, "gap_on_a_mesh_that_misses_the_band_edges_eV": 2.13}}, {"height_ang": -4.09, "segregation_energy_eV": {"r2SCAN": 0.101, "HSE06": 0.1, "PBEsol": 0.107}, "r2SCAN": {"without_the_guest": {"stacking": "cubic", "neighbours_ang": "3 Si at 1.883, 1 Si at 1.888"}, "neighbours_ang": "3 Si at 2.139, 1 Si at 2.147", "move_off_the_site_ang": 0.01, "bader_charge_e": -2.0, "gap_on_a_mesh_that_misses_the_band_edges_eV": 1.94}}, {"height_ang": 13.52, "role": "the reference", "stands_at_eV": 0.251, "r2SCAN": {"without_the_guest": {"stacking": "cubic", "neighbours_ang": "4 Si at 1.885"}, "neighbours_ang": "3 Si at 2.143, 1 Si at 2.149", "move_off_the_site_ang": 0.03, "bader_charge_e": -2.1, "gap_on_a_mesh_that_misses_the_band_edges_eV": 2.47}}, {"height_ang": -14.15, "segregation_energy_eV": {"r2SCAN": 0.012}, "r2SCAN": {"without_the_guest": {"stacking": "hexagonal", "neighbours_ang": "3 Si at 1.883, 1 Si at 1.892"}, "neighbours_ang": "3 Si at 2.140, 1 Si at 2.157", "move_off_the_site_ang": 0.0, "bader_charge_e": -2.0, "gap_on_a_mesh_that_misses_the_band_edges_eV": 2.44}}], "clean_fault_r2SCAN": {"energy_mJ_per_m2": -3.8, "expansion_along_the_normal_ang": -0.014, "volume_for_each_site_ang3": 10.31}, "perfect_crystal_r2SCAN": {"space_group": "P6_3mc (186)", "unstrained_cell_to_which_the_indices_refer": {"a_ang": 3.076, "b_ang": 3.076, "c_ang": 10.071, "alpha": 90.0, "beta": 90.0, "gamma": 120.0}, "bulk_modulus_at_fixed_shape_and_sites_GPa": 228, "unstrained_gap_on_its_own_denser_mesh_eV": 2.61}, "structures_r2SCAN": {"about": "The atoms are those nearest the guest, in Å from it, with z along the fault's normal.", "cell_ang": [[9.228, -5.328, 0.0], [0.0, 10.655, 0.0], [-1.538, -0.888, 30.199]], "at_a_height_of_0.94_ang": ["P 0.000 0.000 0.000", "Si -1.742 1.006 0.736", "Si 0.000 -2.012 0.736", "Si 1.742 1.006 0.736", "Si 0.000 0.000 -2.144", "C 1.562 -2.706 0.015", "C -1.566 -0.904 -2.550", "C 0.000 1.808 -2.549", "C 1.563 2.706 0.015", "C 1.566 -0.904 -2.550", "C 3.125 0.001 0.015", "C -1.562 -2.706 0.015", "C -3.125 0.000 0.015", "C -1.562 2.706 0.015", "C -1.565 0.903 2.585", "C 0.000 -1.807 2.585", "C 1.565 0.904 2.586", "Si 0.000 0.000 3.173"], "at_the_reference": ["P 0.000 0.000 0.000", "Si -1.740 1.004 0.746", "Si 0.000 -2.009 0.746", "Si 1.740 1.004 0.746", "Si -0.001 -0.001 -2.149", "C -0.001 1.809 -2.535", "C 1.567 -0.906 -2.535", "C -1.569 -0.906 -2.535", "C 1.563 2.706 0.027", "C 3.125 0.000 0.027", "C -1.562 -2.706 0.027", "C 1.561 -2.706 0.027", "C -3.125 0.000 0.027", "C -1.563 2.705 0.027", "C -1.564 0.903 2.596", "C 0.000 -1.806 2.596", "C 1.565 0.903 2.596", "Si 0.001 0.000 3.184"]}, "run_times": ["r²SCAN relaxation of the perfect crystal, in VASP (8 atoms): 614 s on 16 vCPUs (AMD EPYC).", "r²SCAN relaxation of a fault, with single points of it and of the perfect crystal, in VASP, 2 runs (24 to 48 atoms): 585 to 2,014 s each on 32 vCPUs (AMD EPYC, Intel Xeon).", "a search of a guest's sites and forms on the learned potential PET-MAD (288 atoms): 372 s on 16 vCPUs (AMD EPYC).", "r²SCAN runs of the wide cell without a guest, in VASP, 2 runs (288 atoms): 1,058 to 6,563 s each on 32 vCPUs (AMD EPYC).", "r²SCAN relaxation and single point of a guest at one site, in VASP, 6 runs (288 atoms): 2,520 to 5,774 s each on 32 vCPUs (AMD EPYC, Intel Xeon).", "HSE06 single points on r²SCAN's structures, in VASP, 4 runs (288 atoms): 2,445 to 3,207 s each on 32 vCPUs (AMD EPYC).", "PBEsol search for the perfect crystal's volume, in VASP (8 atoms): 41 s on 16 vCPUs (AMD EPYC).", "PBEsol single points on r²SCAN's structures, in VASP, 4 runs (288 atoms): 413 to 560 s each on 32 vCPUs (AMD EPYC)."]}